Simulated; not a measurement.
{"formula": "Na4RaSb2", "space_group": "R-3m", "property": "band gap", "method": {"name": "HSE06, without phonons or spin–orbit coupling, but for the values that name the coupling", "program": "dft", "known_error": "In our tests on 150 semiconductors to which it gave 1 to 4 eV, HSE06 missed the measured gap by 0.3 eV on average, and was up to about 1 eV too narrow in ionic ones."}, "notes": ["The change that spin–orbit coupling makes to the gap is from HSE06 made self-consistent with it.", "In our tests on 16 gaps under 4 eV, HSE06 with the coupling was 0.2 eV narrower than measured on average, and it can be 1 eV narrower in an ionic crystal.", "The remaining notes are on the crystal's structure and ground state.", "Nearly all the compounds of Ra from which the hull is built are copies of like elements' compounds, so a missing competing phase is likelier than usual."], "values": {"band_gap_eV": 1.27, "gap_type": "direct", "valence_top_at": "Γ", "conduction_bottom_at": "Γ", "least_direct_gap_eV": 1.27, "band_gap_with_spin_orbit_eV": 1.05, "least_direct_gap_with_spin_orbit_eV": 1.05}, "structure": {"cell": {"a": 5.29, "c": 27.844}, "sites": [["Na", "6c", 0, 0, 0.1377], ["Na", "6c", 0, 0, 0.4232], ["Ra", "3a", 0, 0, 0], ["Sb", "6c", 0, 0, 0.2516]], "relaxed_in": "r²SCAN+rVV10", "starting_structure": "a guess, made by putting other elements into another crystal's structure, with its cell estimated from like compounds, by learned potentials and a fit to DFT's volumes"}, "ground_state": {"method": "r²SCAN+rVV10", "program": "dft", "energy_above_hull_meV_per_atom": 4, "band_gap_eV": 1.22, "band_gap_with_spin_orbit_eV": 1.03, "magnetic_order": "none"}, "run_times": {"this_property": ["HSE06 single point with band energies (7 atoms, 64 k-points, bands at 2 k-points): 50 s on 16 vCPUs (Intel Xeon).", "HSE06 single point (7 atoms, 25 k-points): 4 s on 16 vCPUs (AMD EPYC).", "HSE06+SOC single point (7 atoms, 25 k-points): 99 s on 32 vCPUs (Intel Xeon).", "Together these used 67 vCPU-minutes."]}}